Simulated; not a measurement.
{"formula": "La5O4F7", "space_group": "C2", "property": "lattice thermal conductivity", "of": {"temperature_K": 300}, "method": {"name": "harmonic phonons by finite displacements in r²SCAN", "program": "Our DFT code for the forces and phonopy 4.13 for the interpolation, with our own scripts for the force constants and sums", "known_error": "In our tests of r²SCAN, 11 of 136 crystals with a measured structure had an imaginary mode, and in 7 crystals whose lowest mode was at 20i to 73i cm⁻¹, VASP's lay within 9 cm⁻¹ of it."}, "notes": ["Wavevectors q are in the reciprocal axes of the conventional cell.", "The remaining notes are on the crystal's structure and ground state.", "The gap in r²SCAN is typically 20 to 30% too narrow, by our tests."], "caution": "Some of these results are doubtful; see the notes after them.", "structure": {"cell": {"a": 29.314, "b": 5.771, "c": 5.823, "beta": 90.34}, "sites": [["La", "4c", 0.0492, 0, 0.2178], ["La", "4c", 0.0492, 0.4954, 0.7854], ["La", "4c", 0.1465, 0.9961, 0.7765], ["La", "4c", 0.1475, 0.5225, 0.2218], ["La", "4c", 0.2494, 0.4637, 0.7749], ["O", "2a", 0, 0.2442, 0], ["O", "2a", 0, 0.7443, 0], ["O", "4c", 0.099, 0.7558, -0.0001], ["O", "4c", 0.1011, 0.2565, 0.0061], ["O", "4c", 0.2002, 0.7344, 0.9667], ["F", "2b", 0, 0.2538, 0.5], ["F", "2b", 0, 0.7538, 0.5], ["F", "4c", 0.0932, 0.2311, 0.5055], ["F", "4c", 0.0954, 0.7327, 0.5041], ["F", "4c", 0.1759, 0.3774, 0.5998], ["F", "4c", 0.1748, 0.9034, 0.3953], ["F", "4c", 0.1988, 0.2353, 0.0352], ["F", "4c", 0.2491, 0.5602, 0.3669]], "relaxed_in": "r²SCAN", "starting_structure": "a guess, made by putting other elements into another crystal's structure, and relaxing or resizing it with learned potentials"}, "values": {"conductivity_W_per_m_K": null}, "ground_state": {"method": "r²SCAN", "program": "our DFT code", "energy_above_hull_meV_per_atom": 15, "magnetic_order": "none"}, "notes_on_the_results": {"notes": ["No conductivity was calculated, since the Boltzmann equation needs every phonon to be real.", "There are imaginary modes at 2 of the 6 wavevectors that were calculated. The lowest calculated mode is 42i cm⁻¹ at q = (0, 0, 1/2). It has 88% of its kinetic energy on F and 11% on La. F moves furthest. So the crystal would distort at 0 K, unless zero-point motion prevents it. Heat can make such a structure stable, which harmonic phonons can't show."]}, "run_times": {"this_property": ["Our DFT code, r²SCAN single point, 440 runs: from 9 s (32 atoms, 48 k-points) to 2.3 min (64 atoms, 24 k-points) on 16 vCPUs, summing to 6.5 h.", "Our DFT code, r²SCAN DFPT permittivity and Born charges with their ground state (32 atoms, 25 k-points, further k-points of its own for the field's response): 65 s on 16 vCPUs (Intel Xeon).", "phonopy, phonon spectrum and thermal properties from given force constants (32 atoms): 42 s on 4 vCPUs (Intel Xeon).", "phonopy, phonon density of states from given force constants (32 atoms): 12 s on 4 vCPUs (Intel Xeon).", "Together these used 105 vCPU-hours."]}}